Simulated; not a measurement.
{"what": "One Ar atom of 25 eV hits a free monolayer of h-BN, along the normal, as an ion from a plasma would", "aimed_at": "a point 0.1 Å from the middle of the widest gap between the top atoms", "series": "Other records change one of the energy, the projectile, the angle, the aim and the surface.", "method": "Born–Oppenheimer dynamics on r²SCAN forces from plane-wave PAW DFT in VASP, at a cutoff of 400 eV, with the PAW files B_GW, N_GW_new and Ar_GW, the Γ point, Gaussian smearing of 0.08 eV and no dipole correction. Our script moved the atoms by velocity Verlet, with a varying time step. The slab was relaxed in r²SCAN, to forces of 0.01 eV/Å, and starts at rest, with no thermal or zero-point motion. The Ar arrives as a neutral atom with 25 eV far from the surface, and stands for an ion that has been neutralised on its way in. Atoms over 8.1 Å to the side of the first contact have a weak friction, which takes up what would have spread sideways, unless the projectile has touched them or they're off their sites. Spin-polarised states are tried as atoms come loose. They're also tried every 70 steps while a bond is broken. If a trial's state is lower, and the atom or group that gains the moment is loose, that gets the difference back as motion, having been pulled back by too high a state. Otherwise the difference is lost. Whatever comes clear of the slab is taken out of the cell, and its energy is corrected for the rest of its way by calculating it and the slab apart. The run ends 60 fs after the last atom had 1 eV or was on its way out, or at a limit of time or steps. It goes on for up to 510 fs after the hardest collision while a halogen, or a projectile heavier than He, is driven in and most of the energy is potential, since it may then rebound. If a bond has changed, or the slab has gained or lost an atom, it's then relaxed with its back held, which is a sudden quench.", "surface": "The sheet has the bulk crystal's lattice, and hangs free. The cell is B₇₅N₇₅, over 406 Å², and 0.0 Å thick.", "known_errors": "This is one trajectory, and no yield or mean. The first collision changes smoothly with the aim and the energy, but what leaves and what damage stays can change wholly with a shift of a few tenths of an Å, as a real surface's vibrations would bring. The surface is undamaged, where one under a plasma is soon disordered. The electrons stay in their ground state, so an ion's neutralisation energy and any heating of the electrons are left out. Along the part of its path that lies no more than 1 Å outside the slab, Lindhard and Scharff's formula puts the projectile's loss to them at 0.1 eV (under 1% of its energy), which is only a rough guide for so slow an atom, and ignores the slab's gap, which should lessen it. The usual cells' sizes and frictions were tested with the learned potential NEP89 and a ZBL repulsion, on 780 impacts of Ar at 25 to 75 eV on 13 surfaces, against cells of about 800 to 1,500 atoms, which for the amorphous ones were wider but no deeper. The projectile's fate was the same in 97%, and the energy that it kept differed by a mean 0.4% of the impact's. Where either cell lost an atom off its top, both lost as many in about 70%. The counts of broken bonds differed by 28% of their mean. The sheet has no substrate, which would stiffen it, and could catch or send back what passes through. This sort of impact hasn't been checked against measurements.", "depths": "Depths count down from the host's top, which is the highest atom of its own elements in the slab at rest, outside any loose molecule, and are negative above that. Bonds are judged by distance.", "first_atoms_near_the_line_of_flight_in_r²SCAN": [{"atom": "N", "depth_Å": 0.0, "off_the_line_by_Å": 1.35, "bonded_to": "3 B", "its_shortest_bond_Å": 1.44, "Bader_charge_e": -2.22}, {"atom": "B", "depth_Å": 0.0, "off_the_line_by_Å": 1.38, "bonded_to": "3 N", "its_shortest_bond_Å": 1.44, "Bader_charge_e": 2.22}, {"atom": "B", "depth_Å": 0.0, "off_the_line_by_Å": 1.41, "bonded_to": "3 N", "its_shortest_bond_Å": 1.44, "Bader_charge_e": 2.21}, {"atom": "N", "depth_Å": 0.0, "off_the_line_by_Å": 1.48, "bonded_to": "3 B", "its_shortest_bond_Å": 1.44, "Bader_charge_e": -2.21}], "outcome_in_r²SCAN": "The Ar is reflected, and keeps 1.33 eV (5.3% of its energy). Nothing else leaves within 172 fs. No bond is left broken or new.", "the_trajectory_in_r²SCAN": {"fs": 172, "steps": 82, "the_projectile's_greatest_depth_Å": -0.71, "its_closest_approaches_Å": {"B": 1.83, "N": 1.94}, "what_came_clear": [{"what": "Ar", "through": "the top", "clear_after_fs": 113, "kinetic_energy_far_away_eV": 1.33, "degrees_from_the_normal": 6, "turned_by_degrees": 174, "cost_of_the_rest_of_its_way_when_taken_out_eV": 0.03}], "greatest_kinetic_energy_of_one_of_the_slab's_atoms_eV": {"B": {"in_the_trajectory": 1.8, "from_a_head-on_collision_of_two_free_atoms": 16.76}, "N": {"in_the_trajectory": 3.21, "from_a_head-on_collision_of_two_free_atoms": 19.22}}, "where_the_energy_is_at_the_end_eV": {"the_motion_of_all_that_left": 1.33, "the_motion_of_all_that_stayed": 12.5, "potential_energy": 9.89, "taken_up_by_friction": 1.24, "lost_by_the_total's_error": 0.03}, "some_steps": {"columns": ["fs", "the projectile's depth, Å", "its kinetic energy, eV", "its nearest atom, Å", "the slab's kinetic energy, eV", "the potential energy, eV"], "rows": [[1.2, -3.22, 25.02, "N 3.49", 0.0, -0.02], [7.1, -2.57, 24.67, "N 2.90", 0.0, 0.31], [13.0, -1.93, 22.22, "N 2.37", 0.05, 2.7], [20.6, -1.24, 11.49, "B 1.93", 1.84, 11.67], [22.0, -1.15, 9.16, "B 1.89", 2.76, 13.08], [49.1, -0.84, 0.72, "B 2.58", 11.2, 12.98], [75.9, -1.46, 1.29, "B 3.29", 13.76, 9.83], [100.5, -2.08, 1.35, "N 3.43", 9.08, 14.24], [142.5, null, null, null, 12.7, 10.13]]}}, "the_hardest_collision": {"about": "The step with the greatest force on the projectile, before anything had left. Its potential energy counts from the slab at rest and the projectile far away, and is a single point in each method on r²SCAN's structures.", "fs": 22.0, "depth_Å": -1.15, "nearest_atom": "B", "distance_Å": 1.89, "r²SCAN_force_eV_per_Å": 24.1, "the_projectile's_kinetic_energy_eV": 9.16, "potential_energy_eV": {"r²SCAN": 13.08, "r²SCAN+rVV10": 12.93, "PBEsol": 12.08, "RPBE": 13.32}, "the_methods'_spread": "1.24 eV, which is 5% of the impact's energy"}, "starting_structure": {"about": "36 atoms at and beneath the first contact, relaxed in r²SCAN. All places are in Cartesian Å, with x and y from the aim, and z from the host's top. The line of flight crosses x = y = 0 at z = 0.00.", "cell": [[18.754, -10.828, 0.0], [0.0, 21.655, 0.0], [0.0, 0.0, 14.0]], "r²SCAN_gap_on_these_k-points_eV": 5.44, "atoms": ["N 1.16 0.69 0.00", "B 1.16 -0.76 0.00", "B -0.09 1.41 0.00", "N -0.09 -1.48 0.00", "N -1.34 0.69 0.00", "B -1.34 -0.76 0.00", "B 2.41 1.41 0.00", "N 2.41 -1.48 0.00", "N -0.09 2.85 0.00", "B -0.09 -2.92 0.00", "B -2.59 1.41 0.00", "N -2.59 -1.48 0.00", "N 3.66 0.69 0.00", "N 2.41 2.85 0.00", "B 3.66 -0.76 0.00", "B 1.16 3.58 0.00", "B 2.41 -2.92 0.00", "B -1.34 3.58 0.00", "N 1.16 -3.64 0.00", "N -2.59 2.85 0.00", "N -1.34 -3.64 0.00", "N -3.84 0.69 0.00", "B -2.59 -2.92 0.00", "B -3.84 -0.76 0.00", "B 4.91 1.41 0.00", "B 3.66 3.58 0.00", "N 4.91 -1.48 0.00", "N 1.16 5.02 0.00", "N 3.66 -3.64 0.00", "N -1.34 5.02 0.00", "B 1.16 -5.09 0.00", "B -3.84 3.58 0.00", "B -1.34 -5.09 0.00", "B -5.09 1.41 0.00", "N -3.84 -3.64 0.00", "N -5.09 -1.48 0.00"]}, "run_times": ["r²SCAN relaxation in VASP (150 atoms): 1,069 s on 32 vCPUs (AMD EPYC).", "single points of a free atom or molecule in VASP, in several spin states (r²SCAN) (1 atoms): 32 s on 16 vCPUs (AMD EPYC).", "a leg of a r²SCAN trajectory in VASP (151 atoms): 6,019 s on 32 vCPUs (AMD EPYC).", "single points in VASP (r²SCAN, r²SCAN+rVV10, PBEsol, RPBE), 2 runs (150 to 151 atoms): 364 to 775 s each on 32 vCPUs (AMD EPYC, Intel Xeon).", "single points of a free atom or molecule in VASP, in several spin states (r²SCAN, r²SCAN+rVV10, PBEsol, RPBE) (1 atoms): 54 s on 16 vCPUs (AMD EPYC).", "r²SCAN single point in VASP, with Bader's charges by critic2 (150 atoms): 297 s on 32 vCPUs (Intel Xeon)."]}